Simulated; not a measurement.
{"material": "R-3c PrAlO₃(10-14) on F-43m TmNiSb(110)", "family": "junctions of semiconductors and insulators", "design": {"substrate": "TmNiSb", "film": "PrAlO3", "fit": 1}, "method": "One abrupt interface between two stoichiometric slabs in vacuum, at 0 K, with the film strained to the substrate. Indices are on the axes of each space group's standard setting. Each crystal was relaxed beforehand in r²SCAN+rVV10 in VASP. The learned potential PET-MAD ranked its faces and endings, and with D3 chose the arrangement, and but for magnetic metals and some other magnets set the film's thinning and inner displacements and each slab's far face, which DFT holds as they are. r²SCAN+rVV10 in our DFT code (PAW, 480 eV, dipole correction) relaxed up to 6 Å on each side of the interface, and the same atoms of each slab alone, for up to three pairs of endings. The values are those of the pair with the highest work of separation less the cost of its two cuts, which is the potential's less what the bare slabs gain in DFT. Band edges are those of the unstrained bulk crystals in HSE06, plus any spin–orbit shift from r²SCAN in VASP, lined up by the atoms' potentials in each slab's middle, and followed to the interface along any field there.", "check_against_measurements": {"summary": "The valence offsets were compared with published measurements on 103 pairs, whatever face was measured, and the conduction offsets on 40, many of them derived from measured gaps. They were 0.91 and 0.93 eV off (root mean square). Half of the valence offsets were within 0.38 eV, but 19 missed by over 1 eV, and the worst by 3.9 eV. Sorted afterwards, those with a face that is said to be made neutral by a partly filled plane, or with a warning of a field, did no better than predicting no change, and those with a gap of over 6 eV were about 1.2 eV off. The work and the dipole are unchecked. About a fifth of the library was added after this comparison: most of its magnets, ordered alloys and semimetals, every crystal of over 24 atoms, and those with Pr, Nd or a noble gas.", "properties": {"valence offset": {"bar": "missed, with a mean error in a change of 0.92 eV, against a bar of 0.35 and 1.76 for predicting no change", "least_change_taken_as_resolved": "0.95 eV"}, "conduction offset": {"bar": "missed, with a mean error in a change of 0.70 eV, against a bar of 0.35 and 1.42 for predicting no change", "least_change_taken_as_resolved": "0.95 eV"}}}, "known_limit": "Where our DFT code holds a lanthanide's 4f shell in the core, it uses pslibrary's PAW files with an added f projector. That projector was set by agreement with VASP, so a repeat in VASP isn't wholly independent.", "warnings": ["The 4f electrons of Pr and Tm are held in the core, as for a trivalent atom, by pslibrary's PAW files with an added f projector that was set by agreement with VASP.", "In real PrAlO₃, 4f levels can lie inside this gap, which may then be narrower by over 1 eV, with a higher valence edge, and neither code has them.", "Nothing tests how far the two crystals would react in time, or whether this interface could be grown. Other faces, endings or oxygen contents can give very different values."], "caution": "Some of these results are doubtful; see the notes after them.", "substrate": {"formula": "TmNiSb", "space_group": "F-43m", "lattice_lengths_A": [6.233, 6.233, 6.233], "face": "(110)", "cells_in_the_ending": 1, "outer_planes_before_relaxing": "TmNiSb, TmNiSb at 2.2 Å", "on_the_relaxed_bare_face": "each element's outermost atom lies at a depth of 0.0 Å for Sb, 0.1 Å for Tm and 0.3 Å for Ni", "hse06_gap_eV": 0.38, "r2scan_rvv10_gap_without_spin_orbit_coupling_eV": 0.36, "spin_orbit_coupling_included": true, "bare_ionisation_energy_eV": 3.9, "bare_electron_affinity_eV": 3.52}, "film": {"formula": "PrAlO3", "space_group": "R-3c", "lattice_lengths_A": [5.335, 5.335, 12.949], "face": "(10-14)", "cells_in_the_ending": 1, "outer_planes_before_relaxing": "O₂, Pr₂Al₂O₂ at 1.2 Å, O₄ at 2.5 Å (the cut goes through a plane of O₄, and leaves it partly filled, with O₂)", "on_the_relaxed_bare_face": "each element's outermost atom lies at a depth of 0.0 Å for O, 0.9 Å for Pr and 1.1 Å for Al", "note": "The lattice lengths are the unstrained crystal's, and the bare levels the strained film's.", "hse06_gap_eV": 5.44, "r2scan_rvv10_gap_without_spin_orbit_coupling_eV": 4.48, "spin_orbit_coupling_included": true, "bare_ionisation_energy_eV": 7.81, "bare_electron_affinity_eV": 2.36}, "fit": "2 cells of PrAlO₃(10-14) on 3 of TmNiSb(110), with [20-2-1] along [1-1-2], in 82.4 Å² and 230 atoms; the film is strained by +1.5% and +1.2% in the plane and −0.7% along its normal", "values": {"valence_offset_eV": -4.34, "conduction_offset_eV": 0.72, "work_of_separation_J_per_m2": 1.13, "shortest_distance_across_A": 1.95, "interface_dipole_eV": -0.44, "alignment": "straddling (type I), with the lower conduction edge in TmNiSb and the higher valence edge in TmNiSb"}, "standard_errors": {}, "definitions": {"valence_offset_eV": "The film's valence edge less the substrate's.", "conduction_offset_eV": "The film's conduction edge less the substrate's.", "work_of_separation_J_per_m2": "The energy to part the interface into two relaxed slabs, with the film still strained.", "shortest_distance_across_A": "The shortest distance between an atom of the substrate and one of the film.", "interface_dipole_eV": "How far joining raises the film's levels against the substrate's, from where a common vacuum level puts them."}, "search": ["the learned potential PET-MAD, with D3's dispersion, relaxed 32 placings, and has a work of separation of 1.16 J/m² for this one", "TmNiSb ends, before relaxing and in one cell of its face, in TmNiSb, TmNiSb at 2.2 Å", "PrAlO₃ ends, before relaxing and in one cell of its face, in O₂, Pr₂Al₂O₂ at 1.2 Å, O₄ at 2.5 Å (the cut goes through a plane of O₄, and leaves it partly filled, with O₂)", "the potential has no spin, and was given Y in place of Tm and La in place of Pr"], "other_endings": [], "bonding": "shortest distance across 1.95 Å (O–Ni, the film's atom first); contacts within 1.17 times their covalent radii and 0.7 Å of both atoms' shortest: O–Ni 2.4 per nm² at 1.95–2.13 Å, O–Tm 4.9 per nm² at 2.29–2.83 Å, Pr–Ni 1.2 per nm² at 3.20 Å, Pr–Sb 3.6 per nm² at 3.29–3.71 Å", "structure": {"cell_A": [[4.408, 6.233, 0.0], [-8.815, 6.233, 0.0], [0.0, 0.0, 53.76]], "symbols": "Tm Ni Sb Tm Ni Sb Tm Ni Sb Tm Ni Sb Tm Ni Sb Tm Ni Sb Tm Ni Sb Tm Ni Sb Tm Ni Sb Tm Ni Sb Tm Ni Sb Tm Ni Sb Tm Ni Sb Tm Ni Sb Tm Ni Sb Tm Ni Sb Tm Ni Sb Tm Ni Sb Tm Ni Sb Tm Ni Sb Tm Ni Sb Tm Ni Sb Tm Ni Sb Tm Ni Sb Tm Ni Sb Tm Ni Sb Tm Ni Sb Tm Ni Sb Tm Ni Sb Tm Ni Sb O O Pr Pr Al Al O O O O O O Pr Pr Al Al O O O O O O Pr Pr Al Al O O O O O O Pr Pr Al Al O O O O O O Pr Pr Al Al O O O O O O Pr Pr Al Al O O O O O O Pr Pr Al Al O O O O O O Pr Pr Al Al O O O O O O Pr Pr Al Al O O O O O O Pr Pr Al Al O O O O O O Pr Pr Al Al O O O O O O Pr Pr Al Al O O O O O O Pr Pr Al Al O O O O O O Pr Pr Al Al O O O O", "substrate_atoms": 90, "positions_from_the_learned_potential_A": [[-2.21, 9.4, 6.9], [-0.0, 7.72, 7.1], [-6.61, 6.29, 6.85], [-4.41, 6.24, 9.18], [-2.2, 10.88, 9.17], [-4.41, 9.36, 9.15], [-2.2, 9.35, 11.42], [-4.41, 7.79, 11.42], [-2.2, 6.23, 11.42], [-0.0, 6.23, 13.63], [-2.2, 10.91, 13.63], [-4.41, 9.35, 13.63], [-2.2, 9.35, 15.83], [-4.41, 7.79, 15.83], [-2.2, 6.23, 15.83], [-4.41, 6.23, 18.03], [-2.2, 10.91, 18.03], [-0.0, 9.35, 18.03], [-2.2, 9.35, 20.24], [-0.0, 7.79, 20.24], [-2.2, 6.23, 20.24], [-4.39, 6.23, 22.49], [-6.61, 4.68, 22.45], [-4.41, 9.34, 22.46], [-2.21, 9.33, 24.66], [-4.42, 7.75, 24.72], [-2.23, 6.22, 24.85], [-4.69, 6.39, 27.03], [-2.18, 10.84, 26.68], [-4.4, 9.49, 26.96], [2.2, 3.17, 6.9], [-4.41, 7.72, 7.1], [2.2, 6.29, 6.85], [0.0, 0.0, 9.18], [2.2, 4.65, 9.17], [-0.0, 3.13, 9.15], [-6.61, 9.35, 11.42], [0.0, 1.56, 11.42], [-6.61, 6.23, 11.42], [-4.41, 6.23, 13.63], [2.2, 4.67, 13.63], [0.0, 3.12, 13.63], [2.2, 3.12, 15.83], [0.0, 1.56, 15.83], [-6.61, 6.23, 15.83], [0.0, 0.0, 18.03], [2.2, 4.67, 18.03], [-4.41, 9.35, 18.03], [2.2, 3.12, 20.24], [-4.41, 7.79, 20.24], [-6.61, 6.23, 20.24], [-0.0, 0.01, 22.47], [2.2, 4.68, 22.47], [-0.0, 3.11, 22.5], [2.23, 3.16, 24.72], [0.0, 1.57, 24.73], [-6.64, 6.26, 24.67], [-8.7, 6.31, 27.17], [2.26, 4.73, 26.91], [0.09, 3.12, 26.96], [-2.21, 3.17, 6.9], [-0.0, 1.49, 7.1], [-2.2, 6.29, 6.85], [0.0, 6.24, 9.18], [-2.2, 4.65, 9.17], [-4.41, 3.13, 9.15], [-2.2, 3.12, 11.42], [-0.0, 7.79, 11.42], [2.2, 6.23, 11.42], [-0.0, 0.0, 13.63], [-2.2, 4.67, 13.63], [0.0, 9.35, 13.63], [-2.2, 3.12, 15.83], [-0.0, 7.79, 15.83], [2.2, 6.23, 15.83], [0.0, 6.23, 18.03], [-2.2, 4.67, 18.03], [-0.0, 3.12, 18.03], [-2.2, 3.12, 20.24], [-0.0, 1.56, 20.24], [2.2, 6.23, 20.24], [-0.01, 6.23, 22.5], [-2.2, 4.65, 22.5], [0.01, 9.34, 22.47], [-2.21, 3.15, 24.78], [-0.01, 7.79, 24.67], [2.26, 6.27, 24.74], [0.13, 6.32, 26.92], [-2.17, 4.71, 27.11], [-4.43, 3.14, 26.95], [0.3, 6.93, 46.91], [-0.25, 2.64, 46.91], [0.0, 4.78, 45.98], [-2.18, 1.65, 45.98], [-3.46, 4.9, 45.83], [-0.91, 7.77, 45.83], [-2.16, 6.3, 45.94], [-0.02, 0.12, 45.92], [2.1, 5.59, 44.85], [-2.11, 3.9, 44.85], [0.17, 2.39, 44.32], [-0.1, 7.23, 44.32], [-4.4, 3.22, 43.24], [-2.18, 6.33, 43.24], [1.12, 6.34, 43.26], [-1.09, 3.22, 43.26], [-2.12, 1.62, 43.28], [-0.05, 4.82, 43.25], [-2.34, 4.01, 42.07], [2.3, 5.44, 42.07], [0.2, 7.11, 41.77], [-0.07, 2.58, 41.76], [0.03, 4.78, 40.59], [-2.18, 1.67, 40.59], [-3.28, 4.78, 40.59], [-1.08, 7.9, 40.59], [-2.06, 6.26, 40.62], [-0.1, 0.18, 40.56], [2.08, 5.5, 39.37], [-2.17, 3.89, 39.37], [0.18, 2.53, 39.18], [0.02, 7.25, 39.18], [-4.37, 3.24, 37.96], [-2.17, 6.36, 37.96], [1.14, 6.36, 37.96], [-1.07, 3.24, 37.96], [-2.04, 1.61, 37.98], [-0.09, 4.88, 37.93], [-2.32, 3.96, 36.73], [2.25, 5.47, 36.73], [0.2, 7.22, 36.55], [0.04, 2.6, 36.55], [0.05, 4.82, 35.32], [-2.16, 1.7, 35.33], [-3.26, 4.82, 35.32], [-1.05, 7.94, 35.32], [-2.03, 6.3, 35.35], [-0.08, 0.22, 35.3], [2.11, 5.57, 34.06], [-2.06, 3.94, 34.12], [0.21, 2.48, 33.82], [-0.02, 7.24, 33.83], [-4.35, 3.28, 32.73], [-2.14, 6.37, 32.74], [1.19, 6.39, 32.6], [-1.06, 3.23, 32.67], [-2.09, 1.66, 32.69], [0.06, 4.81, 32.54], [-2.25, 4.05, 31.55], [2.42, 5.59, 31.41], [0.24, 7.1, 31.05], [-0.1, 2.44, 30.93], [0.0, 4.75, 30.02], [-2.22, 1.84, 29.8], [-3.16, 4.8, 30.2], [3.2, 4.9, 29.92], [-2.1, 6.36, 30.2], [0.05, 0.1, 29.48], [1.9, 5.77, 28.74], [-2.1, 4.1, 28.94], [-4.11, 10.05, 46.91], [-4.66, 5.75, 46.91], [-4.41, 7.9, 45.98], [-6.59, 4.76, 45.98], [0.95, 1.79, 45.83], [-5.32, 10.89, 45.83], [2.25, 3.19, 45.94], [-4.43, 3.24, 45.92], [-2.31, 8.71, 44.85], [-6.52, 7.02, 44.85], [-4.23, 5.5, 44.32], [-4.5, 10.35, 44.32], [0.01, 0.11, 43.24], [2.23, 3.21, 43.24], [-3.29, 9.45, 43.26], [-5.49, 6.34, 43.26], [-6.53, 4.73, 43.28], [-4.46, 7.94, 43.25], [-6.75, 7.13, 42.07], [-2.11, 8.55, 42.07], [-4.21, 10.22, 41.77], [-4.48, 5.69, 41.76], [-4.38, 7.9, 40.59], [-6.59, 4.78, 40.59], [1.12, 1.67, 40.59], [3.33, 4.78, 40.59], [-6.46, 9.38, 40.62], [-4.51, 3.3, 40.56], [-2.33, 8.62, 39.37], [-6.58, 7.01, 39.37], [-4.22, 5.64, 39.18], [-4.38, 10.37, 39.18], [0.04, 0.12, 37.96], [2.24, 3.24, 37.96], [-3.27, 9.48, 37.96], [-5.47, 6.36, 37.96], [-6.45, 4.72, 37.98], [-4.5, 7.99, 37.93], [-6.72, 7.08, 36.73], [-2.16, 8.58, 36.73], [-4.21, 10.34, 36.55], [-4.37, 5.71, 36.55], [-4.35, 7.94, 35.32], [-6.56, 4.82, 35.33], [1.15, 1.7, 35.32], [3.35, 4.82, 35.32], [-6.44, 9.42, 35.35], [-4.48, 3.34, 35.3], [-2.33, 8.72, 34.16], [-6.52, 7.06, 34.08], [-4.21, 5.61, 33.85], [-4.43, 10.4, 33.83], [0.05, 0.16, 32.67], [2.28, 3.28, 32.66], [-3.23, 9.51, 32.7], [-5.49, 6.38, 32.63], [-6.5, 4.78, 32.69], [-4.46, 8.02, 32.61], [-6.76, 7.13, 31.43], [-2.02, 8.59, 31.68], [-4.2, 10.32, 31.03], [-4.46, 5.72, 31.13], [-4.3, 8.03, 30.07], [-6.51, 4.71, 29.85], [-7.48, 7.83, 29.91], [-1.15, 8.0, 30.2], [2.27, 3.25, 30.05], [-4.38, 3.31, 30.19], [-2.35, 8.76, 29.16], [-6.18, 6.93, 28.79]], "relaxed_positions_A": [[-2.21, 9.4, 6.9], [-0.0, 7.72, 7.1], [-6.61, 6.29, 6.85], [-4.41, 6.24, 9.18], [-2.2, 10.88, 9.17], [-4.41, 9.36, 9.15], [-2.2, 9.35, 11.42], [-4.41, 7.79, 11.42], [-2.2, 6.23, 11.42], [0.0, 6.23, 13.63], [-2.2, 10.91, 13.63], [-4.41, 9.35, 13.63], [-2.2, 9.35, 15.83], [-4.41, 7.79, 15.83], [-2.2, 6.23, 15.83], [-4.41, 6.23, 18.03], [-2.2, 10.91, 18.03], [0.0, 9.35, 18.03], [-2.2, 9.35, 20.24], [0.0, 7.79, 20.24], [-2.2, 6.23, 20.24], [-4.38, 6.22, 22.44], [-6.6, 4.68, 22.41], [-4.41, 9.34, 22.41], [-2.2, 9.3, 24.57], [-4.43, 7.75, 24.61], [-2.24, 6.21, 24.76], [-4.72, 6.36, 26.85], [-2.2, 10.81, 26.52], [-4.41, 9.44, 26.83], [2.2, 3.17, 6.9], [-4.41, 7.72, 7.1], [2.2, 6.29, 6.85], [0.0, 0.0, 9.18], [2.2, 4.65, 9.17], [-0.0, 3.13, 9.15], [-6.61, 9.35, 11.42], [0.0, 1.56, 11.42], [-6.61, 6.23, 11.42], [-4.41, 6.23, 13.63], [2.2, 4.67, 13.63], [0.0, 3.12, 13.63], [2.2, 3.12, 15.83], [0.0, 1.56, 15.83], [-6.61, 6.23, 15.83], [0.0, 0.0, 18.03], [2.2, 4.67, 18.03], [-4.41, 9.35, 18.03], [2.2, 3.12, 20.24], [-4.41, 7.79, 20.24], [-6.61, 6.23, 20.24], [-0.0, 0.0, 22.41], [2.21, 4.69, 22.43], [-0.0, 3.11, 22.45], [2.23, 3.16, 24.63], [0.04, 1.56, 24.63], [-6.64, 6.25, 24.56], [-8.64, 6.29, 27.0], [2.37, 4.75, 26.8], [0.11, 3.09, 26.83], [-2.21, 3.17, 6.9], [-0.0, 1.49, 7.1], [-2.2, 6.29, 6.85], [0.0, 6.24, 9.18], [-2.2, 4.65, 9.17], [-4.41, 3.13, 9.15], [-2.2, 3.12, 11.42], [0.0, 7.79, 11.42], [2.2, 6.23, 11.42], [0.0, 0.0, 13.63], [-2.2, 4.67, 13.63], [0.0, 9.35, 13.63], [-2.2, 3.12, 15.83], [0.0, 7.79, 15.83], [2.2, 6.23, 15.83], [0.0, 6.23, 18.03], [-2.2, 4.67, 18.03], [0.0, 3.12, 18.03], [-2.2, 3.12, 20.24], [0.0, 1.56, 20.24], [2.2, 6.23, 20.24], [-0.01, 6.22, 22.46], [-2.2, 4.67, 22.47], [0.02, 9.33, 22.43], [-2.19, 3.12, 24.7], [0.02, 7.74, 24.61], [2.29, 6.25, 24.65], [0.16, 6.25, 26.77], [-2.21, 4.71, 27.0], [-4.44, 3.07, 26.81], [0.21, 6.93, 46.64], [-0.34, 2.64, 46.64], [-0.09, 4.78, 45.72], [-2.27, 1.65, 45.71], [-3.55, 4.9, 45.56], [-1.0, 7.77, 45.56], [-2.25, 6.3, 45.67], [-0.11, 0.12, 45.65], [2.01, 5.59, 44.59], [-2.2, 3.9, 44.58], [0.08, 2.38, 44.05], [-0.19, 7.23, 44.05], [-4.49, 3.22, 42.98], [-2.27, 6.32, 42.97], [1.03, 6.33, 42.99], [-1.18, 3.22, 42.99], [-2.21, 1.61, 43.01], [-0.14, 4.82, 42.98], [-2.43, 4.01, 41.8], [2.21, 5.43, 41.8], [0.11, 7.1, 41.5], [-0.16, 2.58, 41.5], [-0.06, 4.78, 40.32], [-2.27, 1.66, 40.33], [-3.37, 4.78, 40.32], [-1.17, 7.9, 40.33], [-2.15, 6.26, 40.35], [-0.19, 0.18, 40.3], [1.99, 5.5, 39.1], [-2.26, 3.89, 39.1], [0.09, 2.52, 38.92], [-0.07, 7.25, 38.91], [-4.46, 3.24, 37.69], [-2.26, 6.36, 37.69], [1.05, 6.36, 37.69], [-1.16, 3.24, 37.69], [-2.13, 1.6, 37.72], [-0.18, 4.87, 37.66], [-2.41, 3.96, 36.47], [2.16, 5.47, 36.47], [0.11, 7.22, 36.28], [-0.05, 2.59, 36.28], [-0.04, 4.82, 35.06], [-2.25, 1.7, 35.06], [-3.35, 4.82, 35.06], [-1.14, 7.93, 35.06], [-2.12, 6.3, 35.08], [-0.17, 0.22, 35.03], [1.98, 5.57, 33.84], [-2.11, 3.9, 33.92], [0.17, 2.48, 33.55], [-0.12, 7.27, 33.57], [-4.44, 3.27, 32.47], [-2.21, 6.37, 32.49], [1.1, 6.39, 32.36], [-1.14, 3.23, 32.42], [-2.14, 1.64, 32.49], [-0.07, 4.85, 32.32], [-2.4, 4.09, 31.4], [2.34, 5.56, 31.19], [0.19, 7.14, 30.83], [-0.21, 2.48, 30.74], [-0.13, 4.78, 29.8], [-2.3, 1.8, 29.56], [-3.25, 4.81, 29.99], [3.08, 4.91, 29.65], [-2.14, 6.35, 30.0], [-0.09, 0.13, 29.28], [1.71, 5.81, 28.53], [-2.14, 4.05, 28.83], [-4.2, 10.05, 46.64], [-4.75, 5.75, 46.64], [-4.5, 7.89, 45.72], [-6.68, 4.76, 45.71], [0.86, 1.79, 45.56], [-5.41, 10.88, 45.56], [2.16, 3.18, 45.67], [-4.52, 3.24, 45.65], [-2.4, 8.7, 44.59], [-6.61, 7.02, 44.58], [-4.32, 5.5, 44.05], [-4.59, 10.35, 44.05], [-0.08, 0.1, 42.98], [2.14, 3.21, 42.97], [-3.38, 9.45, 42.99], [-5.59, 6.33, 42.99], [-6.62, 4.73, 43.01], [-4.55, 7.94, 42.98], [-6.84, 7.12, 41.8], [-2.2, 8.55, 41.8], [-4.3, 10.22, 41.5], [-4.57, 5.69, 41.5], [-4.47, 7.89, 40.32], [-6.68, 4.78, 40.33], [1.03, 1.66, 40.32], [3.24, 4.78, 40.33], [-6.55, 9.38, 40.35], [-4.6, 3.3, 40.3], [-2.42, 8.62, 39.1], [-6.67, 7.0, 39.1], [-4.31, 5.64, 38.92], [-4.47, 10.37, 38.91], [-0.05, 0.12, 37.69], [2.15, 3.24, 37.69], [-3.36, 9.47, 37.69], [-5.57, 6.36, 37.69], [-6.54, 4.72, 37.72], [-4.59, 7.99, 37.66], [-6.82, 7.08, 36.47], [-2.25, 8.58, 36.47], [-4.3, 10.33, 36.28], [-4.46, 5.71, 36.28], [-4.45, 7.93, 35.06], [-6.65, 4.82, 35.06], [1.06, 1.7, 35.06], [3.26, 4.82, 35.06], [-6.53, 9.42, 35.08], [-4.58, 3.33, 35.03], [-2.47, 8.74, 33.94], [-6.59, 7.01, 33.85], [-4.26, 5.62, 33.58], [-4.52, 10.44, 33.56], [-0.04, 0.17, 32.39], [2.19, 3.3, 32.39], [-3.32, 9.51, 32.45], [-5.57, 6.39, 32.38], [-6.54, 4.76, 32.44], [-4.59, 8.06, 32.39], [-6.88, 7.13, 31.19], [-2.09, 8.55, 31.47], [-4.26, 10.33, 30.8], [-4.55, 5.8, 30.85], [-4.38, 8.05, 29.81], [-6.58, 4.74, 29.71], [-7.59, 7.86, 29.65], [-1.23, 8.02, 29.96], [2.21, 3.24, 29.84], [-4.49, 3.37, 30.0], [-2.43, 8.81, 28.96], [-6.32, 6.88, 28.5]], "largest_force_eV_per_A": 0.075}, "notes_on_the_results": {"warnings": ["PrAlO₃'s bare levels, and so the dipole, are those of its partly filled plane, and may be far from a real surface's. So may the line-up, where the crystals hardly bond."]}, "run_times": ["structure search with the learned potential PET-MAD and D3 (230 atoms): 704 s on 16 vCPUs (AMD EPYC).", "r²SCAN+rVV10 potentials and edges of a bulk crystal in our DFT code, 2 runs (3 to 10 atoms): 7 to 10 s each on 16 vCPUs (AMD EPYC).", "HSE06 band edges of a bulk crystal in our DFT code, 2 runs (3 to 10 atoms): 15 to 59 s each on 16 vCPUs (AMD EPYC).", "r²SCAN+rVV10 relaxation of a slab in our DFT code, 4 runs (90 to 230 atoms): 217 to 3,862 s each on 16 vCPUs (Intel Xeon).", "r²SCAN+rVV10 single point of a slab in our DFT code, 3 runs (90 to 230 atoms): 82 to 611 s each on 16 vCPUs (Intel Xeon)."]}